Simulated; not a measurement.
{"reaction": "Rh(hfac)(CO)2 + N2H4 → Rh(hfac)(NH2)2(CO)2", "what": "Oxidative addition in the gas: the metal inserts into the N–NH2 bond of N2H4.", "abbreviations": {"hfac": "hexafluoroacetylacetonate, C5HO2F6"}, "about": "One reaction of two uncharged molecules in the gas. The first is a precursor for atomic layer or chemical vapour deposition, a fragment of one or the product of its earlier exchanges, and the other a co-reactant, etchant, by-product or radical that it may meet. Such reactions run where doses overlap, and are only analogues of those on a surface. The reaction was listed by rule, so the same pair may react faster in another way, and its molecules may never have been made. Each is taken as a monomer, though some, such as BH3 and many of Al's, dimerise. Formulas show which atoms are joined, and no multiple bonds.", "method": {"program": "PySCF 2.15.1, in Gaussian basis sets with density fitting. Elements beyond Kr have scalar-relativistic core potentials, and lighter ones no relativity.", "search": "The learned potential OrbMol-v2 searched each molecule's shapes, conformers and spins. It sought the path from random guesses with the bonds half made, and by drawing the free molecules together, and followed each saddle down on both sides. Isomers of one complex are taken to interconvert freely.", "structures": "The lowest few forms of each molecule and the lowest path's saddles were relaxed in ωB97X-D3(BJ), in def2-TZVP with def2-SVP on C and H. So were that path's intermediates, and the reactants' complex and the deepest one where the potential binds them by over 34 kJ/mol, in one whole spin. That functional also gave the harmonic vibrations (by finite differences), the dipoles, the Mayer bond orders and the Hirshfeld charges, whose free atoms are spherical, spin-restricted Hartree–Fock ones.", "energies": "Single points on those structures in def2-TZVPD, with no counterpoise correction. ωB97M-V is the main method, and each molecule has the spin that is lowest in it. Open shells are unrestricted, and so is a singlet saddle, pair's complex or molecule with a partly filled d shell, where ωB97X-D3(BJ) finds that lower. Those states were tested for stability only in that functional, from which the others start. The d⁰ molecules of Cr, Ru and Os were tested too, unless a doubt says otherwise, but are taken as open shells only where all four functionals prefer that by 8 kJ/mol or more, since exact exchange favours it. Other singlet molecules are restricted and untested. r²SCAN has no exact exchange, and usually puts barriers too low. Spin–orbit coupling is left out, but for the levels of free O, OH and halogen atoms, which are from separate first-order PBE0 runs in our DFT code.", "thermal_terms": "Ideal gases at 1 bar, of rigid rotors with unscaled harmonic vibrations, each in one conformer. The entropy of modes under about 100 cm⁻¹ is damped by Grimme's formula. All the methods share these terms.", "rates": "Transition-state theory from the free reactants over each saddle, with Eckart's tunnelling. That is in series with their meeting, as hard spheres 5 Å across, and with the products' parting, by detailed balance with such a meeting (or for a single product, with its falling apart at kT/h). They're forward rates, in the limit of high pressure, with any complex in a steady state. An error of 10 kJ/mol changes one eightfold at 300 °C. The shared entropies' error can be tenfold too, and isn't in the spread."}, "known_errors": ["Against measurements on small molecules, ωB97M-V missed three of our five marks. Its reaction enthalpies are off by 7 kJ/mol on average (8%) in 27 cases with no transition metal, which passed, and by 20 (24%) in 14 with one, which missed. Its 16 rates of abstraction are off threefold on average, which passed. Its 12 other rates are off twentyfold, and their changes between like cases by 106%, which missed. The worst are its only two of transition metals: Ti(NMe2)4 with NH3 is ten million times too slow, for no known reason, and Fe(CO)4 with H2, which changes spin, 20,000 times too fast. Its 20 activation energies are off by 7 kJ/mol (42%), which missed. In that order CCSD(T), which lacks that Ti case, is off by 6%, 16%, elevenfold, eightfold and 21%. Four more cases have no calculated rate. Nearly all the rates are of silanes and germanes, and none is of Mo, W, Ru, Rh or Ir, nor of an exchange between centres, a silylation, an addition to an oxo or a transfer of O.", "In 47 random cases with a rate, most of them small, a separate search from other random starts gave one over ten times higher in 1 (2%), by 300,000 times, and over ten times lower in 2.", "DFT refines only the potential's lowest saddle for a stage, unless that fails. "], "molecules": {"Rh(hfac)(CO)2": {"spin": "singlet", "charges_e": ["Rh +0.25"], "dipole_D": 1.22, "symmetry_number": 2}, "N2H4": {"spin": "singlet", "reacting_bonds": ["N–N 1.42 Å, order 1.08"], "charges_e": ["N -0.23"], "dipole_D": 2.04, "symmetry_number": 2}, "Rh(hfac)(NH2)2(CO)2": {"spin": "singlet", "reacting_bonds": ["Rh–N 2.01 Å, order 1.07", "Rh–N 1.99 Å, order 1.04"], "charges_e": ["Rh +0.50"], "dipole_D": 2.6, "symmetry_number": 1}}, "the_parted_bond_in_the_product": "N–N 2.90 Å, order 0.00", "reaction_enthalpy_at_298_K_kJ_mol": {"ωB97M-V": 23.8, "PW6B95-D3(BJ)": 34.7, "PBE0-D3(BJ)": 34.5, "r²SCAN-D4": -6.0, "range": "40.7 kJ/mol, 164% of their mean size", "signs": "differ"}, "of_which_zero_point_kJ_mol": -3.6, "reaction_entropy_at_298_K_J_mol_K": -153.2, "ωB97M-V_reaction_free_energy_at_1_bar_kJ_mol": {"100 °C": 81.2, "200 °C": 96.5, "300 °C": 111.3, "400 °C": 125.8}, "paths": [{"whole_spin": "singlet", "tries": 300, "path": "The lowest found. A lower one may exist.", "stages": [{"saddle_between": "the reactants' complex and the product, by descents on the potential, whose saddle is like this one", "imaginary_mode_cm-1": "577i", "enthalpy_over_the_free_reactants_at_298_K_kJ_mol": {"ωB97M-V": 197.4, "PW6B95-D3(BJ)": 186.2, "PBE0-D3(BJ)": 188.9, "r²SCAN-D4": 144.4, "range": "53.0 kJ/mol, 30% of their mean size", "signs": "agree"}, "of_which_zero_point_kJ_mol": -6.7, "entropy_at_298_K_J_mol_K": -159.2, "parting": ["N–N 2.10 Å, order 0.55"], "forming": ["Rh–N 1.97 Å, order 0.75", "Rh–N 2.18 Å, order 0.62"], "charge_on_the_first_reactants_atoms_e": -0.01, "spin_on_them": 0.4, "structure_Å": "Rh 0.00 0.00 0.00; C -0.04 1.41 -1.22; O -0.05 2.26 -1.98; C -0.90 1.03 1.36; O -1.41 1.61 2.18; O 1.87 -3.64 0.27; C 0.99 -4.36 0.73; C -0.33 -3.99 1.16; H -1.05 -4.78 1.39; C -0.71 -2.67 1.30; O 0.07 -1.66 1.21; C -2.18 -2.34 1.62; F -2.75 -1.71 0.58; F -2.26 -1.52 2.68; F -2.92 -3.43 1.89; C 1.31 -5.88 0.86; F 2.51 -6.18 0.36; F 0.39 -6.61 0.20; F 1.28 -6.26 2.15; N 0.94 -1.19 -1.26; H 1.18 -2.12 -0.92; H 1.45 -0.93 -2.09; N 2.16 -0.25 0.16; H 2.36 -1.18 0.52; H 2.83 -0.06 -0.58"}], "lowest_complexes_found": [{"what": "the reactants' complex", "enthalpy_over_the_free_reactants_at_298_K_kJ_mol": {"ωB97M-V": -33.9, "PW6B95-D3(BJ)": -27.6, "PBE0-D3(BJ)": -31.0, "r²SCAN-D4": -33.8, "range": "6.3 kJ/mol, 20% of their mean size", "signs": "agree"}, "entropy_at_298_K_J_mol_K": -151.9, "parting": ["N–N 1.43 Å, order 1.07"], "forming": ["Rh–N 3.01 Å, order 0.02", "Rh–N 2.12 Å, order 0.46"], "charge_on_the_first_reactants_atoms_e": -0.23}]}], "rates": {"°C": [100, 200, 300, 400], "log10_rate_constant_cm3_per_molecule_and_s": {"ωB97M-V": [-42.3, -36.4, -32.5, -29.7], "PW6B95-D3(BJ)": [-40.8, -35.2, -31.4, -28.8], "PBE0-D3(BJ)": [-41.1, -35.4, -31.7, -29.0], "r²SCAN-D4": [-34.9, -30.5, -27.6, -25.6], "range": [7.4, 5.9, 4.9, 4.1]}, "ωB97M-V_log10_chance_per_collision": [-32.9, -27.1, -23.2, -20.4], "ωB97M-V_limited_at_300_°C_by": "a saddle", "ωB97M-V_tunnelling_factor_at_the_highest_saddle": [1.2, 1.1, 1.1, 1.1]}, "doubts": ["A single product has to lose its energy in collisions, so at a reactor's low pressure the rate can be far lower, or the product may fall apart in another way.", "Some of these results are doubtful; see the notes after them."], "notes_on_the_results": {"doubts": ["In ωB97X-D3(BJ) Rh(hfac)(NH2)2(CO)2 has a singlet form at least 52 kJ/mol lower, in which a new C–N bond has formed, so it may not last.", "The singlet saddle mixes spins (⟨S²⟩ is 0.23 in ωB97M-V, for 0), so one determinant describes it poorly, and nothing was projected out."]}, "run_times": ["search over shapes, conformers and spins, with the learned potential OrbMol-v2, 2 runs (6 to 19 atoms): 16 to 76 s each on 4 vCPUs (AMD EPYC).", "ωB97X-D3(BJ) relaxations and vibrations, and single points in four functionals, in PySCF, 2 runs (19 to 25 atoms): 2,607 to 12,583 s each on 32 vCPUs (Intel Xeon).", "ωB97X-D3(BJ) relaxations and vibrations, and single points in four functionals, in PySCF (6 atoms): 35 s on 4 vCPUs (AMD EPYC).", "search over shapes, conformers and spins, with the learned potential OrbMol-v2 (25 atoms): 207 s on 16 vCPUs (AMD EPYC).", "search for a reaction's path, with the learned potential OrbMol-v2, 3 runs (25 atoms): 815 to 1,286 s each on 16 vCPUs (AMD EPYC, Intel Xeon).", "ωB97X-D3(BJ) saddle search and vibrations, and single points in four functionals, in PySCF (25 atoms): 18,045 s on 32 vCPUs (AMD EPYC).", "ωB97X-D3(BJ) relaxation of a complex, its vibrations, and single points in four functionals, in PySCF (25 atoms): 6,856 s on 32 vCPUs (AMD EPYC)."]}